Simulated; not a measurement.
{"formula": "KCm2NbO6", "space_group": "C2/m", "property": "magnetic ground state among collinear orders", "method": {"name": "r²SCAN", "program": "dft", "known_error": "On compounds of Ce, Yb and the actinides in our tests, it told rightly whether a magnet has a net moment or is an antiferromagnet in 29 of 41, and gave moments to 30 of 43 that have no magnetic order."}, "notes": ["The moments are spins alone, and a site's is that within a sphere whose radius is about 0.4 of its atom's shortest bond.", "A label such as Cm1 counts that element's sites, in the structure's order.", "The values with spin–orbit coupling rest on a further run, with no atom moved and the spins started along c. All the others leave it out.", "Nearly all the compounds of Cm from which the hull is built are copies of like elements' compounds, so a missing competing phase is likelier than usual.", "The gap in r²SCAN is typically 20 to 30% too narrow, by our tests.", "With spin–orbit coupling a gap in r²SCAN is usually too narrow, so it needn't be nearer the real one than the gap without."], "caution": "Some of these results are doubtful; see the notes after them.", "values": {"magnetic_order": "antiferromagnetic", "kind_of_order_is_decided_in_this_method": true, "net_moment_μB_per_formula_unit": 0.0, "site_moments_μB": {"Cm1": [6.42, -6.42], "Cm2": [6.34, -6.34]}, "with_spin_orbit": {"sizes_of_spin_moments_μB": {"Cm": 6.2}}, "without_it_on_the_same_k_points": {"sizes_of_spin_moments_μB": {"Cm": 6.38}}, "list_of_orders": [{"order": "the ground state's order (spins opposed in all of the Cm2–Cm2 pairs at 3.62 Å, all of the Cm1–Cm2 pairs at 3.83 Å, all at 4.01 Å and none of the Cm2–Cm2 pairs at 6.17 Å)", "energy_meV_per_magnetic_atom": -12.9}, {"order": "spins opposed in all of the Cm2–Cm2 pairs at 3.62 Å, all of the Cm1–Cm2 pairs at 3.83 Å, all at 4.01 Å and all of the Cm2–Cm2 pairs at 6.17 Å", "energy_meV_per_magnetic_atom": -12.8}, {"order": "spins opposed in all of the Cm2–Cm2 pairs at 3.62 Å, all of the Cm1–Cm2 pairs at 3.83 Å, none at 4.01 Å and all of the Cm2–Cm2 pairs at 6.17 Å", "energy_meV_per_magnetic_atom": -12.6}, {"order": "parallel spins", "energy_meV_per_magnetic_atom": 0}]}, "structure": {"cell": {"a": 12.536, "b": 5.686, "c": 8.716, "beta": 105.95}, "sites": [["K", "4i", 0.1155, 0, 0.4784], ["Cm", "4i", 0.1292, 0, 0.9295], ["Cm", "4i", 0.4115, 0, 0.7969], ["Nb", "4i", 0.3411, 0, 0.2973], ["O", "4g", 0, 0.2509, 0], ["O", "4i", 0.3265, 0, 0.5009], ["O", "8j", 0.0479, 0.2667, 0.7091], ["O", "8j", 0.2348, 0.2343, 0.168]], "relaxed_in": "r²SCAN", "starting_structure": "a guess, made by putting other elements into another crystal's structure, with its cell estimated from like compounds, by learned potentials and a fit to DFT's volumes"}, "ground_state": {"method": "r²SCAN", "program": "dft", "energy_above_hull_meV_per_atom": 0}, "notes_on_the_results": {"notes": ["By their coarse meshes of k-points, the list's energies can be several meV off.", "Spins are opposed in all of the Cm2–Cm2 pairs at 3.62 Å and in all of the Cm1–Cm1 pairs at 3.77 Å.", "This is the lowest state found from 26 collinear starts. The list's distances and energies, per Cm, are from rougher runs with fewer k-points, on the structure relaxed from parallel spins. With the full k-points, and relaxed only where that promised a gain, this state lies 12.8 meV per Cm below parallel spins. Relaxing this order promised next to no gain, so its structure is the one to which the parallel start relaxed. The list leaves out further states, from −12.4 up.", "The ground state's band edges weren't searched for again with spin–orbit coupling, so its gap with that may be too wide."]}}